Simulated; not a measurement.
{"series": "Local modes of N_O–Zr_La in hexagonal La₂O₃, by charge", "what_changes": "the charge", "about": "These values are gathered from the members' own records, and the series may have further members that aren't given here. A pair of members is compared in the methods that have both. The methods disagree on it if two put it in opposite orders, each by more than any stated margin, and it's otherwise too close to tell if one is within that margin. Signs are counted likewise. A percentage is null where the mean size is within the margin. Agreement between methods doesn't show that they're right.", "quantities": [{"quantity": "the harmonic wavenumber of the highest local vibrational mode of the defect's light atoms and their neighbours, in cm⁻¹", "methods_and_checks": ["Plane-wave PAW DFT in VASP, by finite displacements, in cells of 64 to 224 sites. Each method relaxes the defect itself, on one fixed lattice. A mode counts as local only outside the host's phonon bands, so a defect with none may still vibrate faster than one whose mode lies in a gap between them. Another method's value is for the mode that is highest in r²SCAN, though it may not be that method's own highest. It's r²SCAN's value times their ratio, which may be from a smaller cell or fewer k-points. A small v is a vacancy. For modes of heavier atoms, r²SCAN passed a check against 45 measured lines in semiconductors, with none in an oxide. It found no mode for one. Its harmonic values of the rest were 2.0% off on average and 9% at worst, and its changes between defects in one host were 8% off, with the right sign in 269 of the 270 that were over 3%. HSE06 was about 2% off, and PBEsol and RPBE 3 to 4% too low."], "members": [{"member": "-2", "note": "In r²SCAN it lies 7% above the host's phonon bands. The light atom with the largest share is N (26%), which is nearest to Zr at 2.09 Å and La at 2.68 Å.", "r²SCAN": 589.0, "HSE06": 610.0, "PBEsol": 576.0, "RPBE": 579.0}, {"member": "0", "note": "In r²SCAN it lies 32% above the host's phonon bands. The light atom with the largest share is N (68%), which is nearest to Zr at 1.97 Å and La at 2.38 Å.", "r²SCAN": 731.0, "HSE06": 752.0, "PBEsol": 721.0, "RPBE": 714.0}, {"member": "+3", "note": "In r²SCAN it lies 95% above the host's phonon bands. The light atom with the largest share is N (54%), which is nearest to O at 1.37 Å and Zr at 2.24 Å.", "r²SCAN": 1076.0, "HSE06": 1141.0, "PBEsol": 1090.0, "RPBE": 1024.0}], "agreement": {"margin": 10.0, "all methods": {"on_each_member's_sign": {"agree": 3, "disagree": 0}, "on_each_pair's_order": {"agree": 3, "disagree": 0}}, "HSE06 against r²SCAN": {"on_each_member's_sign": {"agree": 3, "disagree": 0}, "on_each_pair's_order": {"agree": 3, "disagree": 0}, "mean_difference": 35.7, "mean_absolute_difference_as_percent_of_the_mean_size": 4.5, "mean_absolute_difference_in_changes_between_members_as_percent_of_their_mean_size": 9.0}, "PBEsol against r²SCAN": {"on_each_member's_sign": {"agree": 3, "disagree": 0}, "on_each_pair's_order": {"agree": 3, "disagree": 0}, "mean_difference": -3.0, "mean_absolute_difference_as_percent_of_the_mean_size": 1.5, "mean_absolute_difference_in_changes_between_members_as_percent_of_their_mean_size": 5.5}, "RPBE against r²SCAN": {"on_each_member's_sign": {"agree": 3, "disagree": 0}, "on_each_pair's_order": {"agree": 3, "disagree": 0}, "mean_difference": -26.3, "mean_absolute_difference_as_percent_of_the_mean_size": 3.3, "mean_absolute_difference_in_changes_between_members_as_percent_of_their_mean_size": 8.6}}}]}